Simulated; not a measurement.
{"subject": "Diffusion of C along the Σ5 (310)[001] symmetric tilt boundary of Nb (bcc)", "series": ["Solutes and the host's own atoms diffusing along the Σ5 (310)[001] symmetric tilt boundary of Nb (bcc), in which the moving element changes", "Diffusion of C along grain boundaries of Nb (bcc), in which the boundary changes", "Diffusion of C along the Σ5 (310)[001] symmetric tilt boundary of metals, in which the host changes"], "method": "Plane-wave PAW r²SCAN, at a cutoff of 390 eV, with no spin–orbit coupling, zero-point energy, tunnelling or entropy. The periodic cell has 140 sites and one defect, 9.8 Å from its images. Its size is fixed, as are the atoms at its second boundary, 14.8 Å away. The perfect crystal's cell has 128 sites, and meshes that are about as dense. A learned potential proposed the defect's forms and the hops between them, some of several atoms at once, within about 4.5 Å of the boundary. An optimiser of ours then relaxed on r²SCAN's forces the forms that might be lowest, and the forms and saddles of the lowest routes, aiming at 0.03 eV/Å, on 4 k-points and with a Gaussian smearing of 0.25 eV. Those runs had no spin. Hops in which atoms pass from site to site in a ring round the cell were left out. Each relaxed hop was traced from end to end, in steps that move no atom by more than about 1 Å, so a short one may have no points but its ends and its top. No frequencies were calculated. Each energy is a single point on 22 k-points, with a search for lower electronic states, extrapolated from a smearing of 0.15 eV. There the program solves a few k-points and interpolates to the rest, and the search's trials take a coarser mesh. The other methods are such single points on r²SCAN's deciding structures, on 22 k-points, scaled to their own volume of Nb: PBEsol (390 eV, lengths × 0.99) and RPBE (390 eV, lengths × 1.0079). Lengths, charges and moments are r²SCAN's. A route is a chain of hops that carries C on without end, at least partly along the named direction, and its migration barrier is its highest point over that defect's lowest form. Each activation energy counts from the lowest state in its own cell, so where the boundary binds the mover it can have a higher one than the crystal and still carry more. An activation energy adds the cost of forming that defect from the lowest state of C in the same cell, with the host's atoms taken from or given to the perfect crystal. C was made to travel only as an interstitial.", "known_errors": "In random cases without a gap, a second search, twice as hard and on another potential, changed the easiest direction's value by 0.03 eV on average (2% of the mean value), and by over 0.1 eV in 4 of 32, and the other direction's by 0.02 eV on average (1% of the mean value), and by over 0.1 eV in 3 of 32. In tests, mostly of metals' grain boundaries, a new search in a cell of about twice the area changed the easiest direction's value by 0.15 eV on average (8% of the mean value), and by over 0.1 eV in 7 of 12, and the other direction's by 0.13 eV on average (6% of the mean value), and by over 0.1 eV in 3 of 11. One ordered boundary or interface at 0 K isn't a real one, which is more disordered and has many routes.", "lab_check": "This sort missed its lab check, of activation energies in metals. Differences between guests in one metal were off by 0.41 eV, or 148% of their measured size. Differences between metals' self-diffusion were off by 0.50 eV, or 54% of their measured size. Most guests' measurements are of the triple product, which includes segregation, and were compared with the route's top over the guest in the perfect crystal. The median of three of our higher-energy boundaries stood for a polycrystal. Each was taken in its easiest direction, though a real polycrystal needs the harder ones too.", "clean_boundary": {"method": "r²SCAN", "crystal": "bcc", "sigma": 5, "disorientation_deg": 36.87, "energy_J_m2": 1.189, "excess_volume_A": 0.21, "work_of_separation_J_m2": 3.65, "roomiest_hole_radius_A": 2.06, "roomiest_hole_radius_in_the_bulk_A": 1.85, "repeat_in_coincidence_cells": 1, "found_by": "A search of 3,073 trials on interatomic potentials, ranked by the learned PET-MAD, varied the grains' slide, the boundary's number of atoms and its repeat, at the crystal's composition. r²SCAN relaxed the lowest candidates, and this is the lowest of those that ended soundly, or the simplest that ties with it. Another form lies within 3% of its energy."}, "doubts": ["Some of these results are doubtful; see the notes after them."], "in_the_perfect_crystal": [{"defect": "C on a site", "searched": {"PET-MAD": {"starts": 5, "forms": 1}, "r²SCAN": {"forms": 1}}, "forms": [{"form": "A", "C": {"neighbours_A": {"Nb": [2.15, 2.15, 2.15, 2.15, 2.2]}, "next_atom_beyond_those_A": 3.69, "Voronoi_volume_A3": 14.0, "from_the_nearest_Nb_site_A": 1.56, "Bader_charge_e": -1.69}, "over_the_lowest_form_eV": {"r²SCAN": 0.0}}], "lowest_form_over_the_lowest_state_of_C_here_eV": {"r²SCAN": 2.86, "PBEsol": 2.82, "RPBE": 2.65}}, {"defect": "C as an interstitial", "searched": {"PET-MAD": {"starts": 18, "forms": 1, "paths": 10}, "r²SCAN": {"forms": 1, "paths": 1}}, "forms": [{"form": "A", "C": {"neighbours_A": {"Nb": [2.07, 2.07, 2.23, 2.23, 2.23, 2.23]}, "next_atom_beyond_those_A": 3.7, "Voronoi_volume_A3": 10.3, "Bader_charge_e": -1.88}, "over_the_lowest_form_eV": {"r²SCAN": 0.0}}], "lowest_form_over_the_lowest_state_of_C_here_eV": {"r²SCAN": 0.0, "PBEsol": 0.0, "RPBE": 0.0}, "main_hops": [{"hop": 1, "between_forms": ["A", "A"], "atoms_that_move_A": [["C", 1.65]], "C_at_the_top": {"neighbours_A": {"Nb": [2.06, 2.06, 2.06, 2.07]}, "next_atom_beyond_those_A": 2.95, "Voronoi_volume_A3": 11.5, "Bader_charge_e": -1.69}, "top_over_its_two_ends_eV": {"r²SCAN": [1.39, 1.39]}, "top_over_the_lowest_form_eV": {"r²SCAN": 1.39}}], "lowest_route_in_any_direction": {"hops_in_a_repeat": 2, "repeat_A": 3.3, "highest_hop": 1, "migration_barrier_eV": {"r²SCAN": 1.39, "PBEsol": 1.44, "RPBE": 1.35}}}], "at_the_boundary": [{"defect": "C on a site", "searched": {"PET-MAD": {"starts": 20, "forms": 4}, "r²SCAN": {"forms": 1}}, "forms": [{"form": "A", "C": {"height_A": 4.03, "neighbours_A": {"Nb": [2.13, 2.16, 2.22, 2.22, 2.23, 2.24]}, "next_atom_beyond_those_A": 3.49, "Voronoi_volume_A3": 10.7, "from_the_nearest_Nb_site_A": 1.43, "Bader_charge_e": -1.87}, "over_the_lowest_form_eV": {"r²SCAN": 0.0}}], "lowest_form_over_the_lowest_state_of_C_here_eV": {"r²SCAN": 1.9, "PBEsol": 2.05, "RPBE": 1.73}}, {"defect": "C as an interstitial", "searched": {"PET-MAD": {"starts": 84, "forms": 17, "paths": 368}, "r²SCAN": {"forms": 2, "paths": 2, "further_tops_looked_at": 5}}, "forms": [{"form": "A", "C": {"height_A": 0.5, "neighbours_A": {"Nb": [2.28, 2.28, 2.35, 2.36, 2.38, 2.39, 2.44, 2.49]}, "next_atom_beyond_those_A": 3.61, "Voronoi_volume_A3": 11.2, "Bader_charge_e": -1.81}, "over_the_lowest_form_eV": {"r²SCAN": 0.0}}, {"form": "B", "C": {"height_A": 0.59, "neighbours_A": {"Nb": [2.14, 2.16, 2.18, 2.28, 2.3, 2.34]}, "next_atom_beyond_those_A": 3.51, "Voronoi_volume_A3": 11.8, "Bader_charge_e": -1.76}, "over_the_lowest_form_eV": {"r²SCAN": 1.31}}], "lowest_form_over_the_lowest_state_of_C_here_eV": {"r²SCAN": 0.0, "PBEsol": 0.0, "RPBE": 0.0}, "main_hops": [{"hop": 1, "between_forms": ["A", "B"], "atoms_that_move_A": [["C", 1.87], ["Nb", 0.92]], "C_at_the_top": {"height_A": 0.59, "neighbours_A": {"Nb": [2.14, 2.16, 2.18, 2.28, 2.3, 2.34]}, "next_atom_beyond_those_A": 3.5, "Voronoi_volume_A3": 11.8, "Bader_charge_e": -1.76}, "top": "Its higher end, as no barrier was found between the two.", "top_over_its_two_ends_eV": {"r²SCAN": [1.29, -0.02]}, "top_over_the_lowest_form_eV": {"r²SCAN": 1.29}}, {"hop": 2, "between_forms": ["A", "B"], "atoms_that_move_A": [["C", 1.22], ["Nb", 0.95], ["Nb", 0.88], ["Nb", 0.85], ["Nb", 0.85]], "C_at_the_top": {"height_A": 0.57, "neighbours_A": {"Nb": [2.13, 2.16, 2.25, 2.25, 2.33]}, "next_atom_beyond_those_A": 2.82, "Voronoi_volume_A3": 12.4, "Bader_charge_e": -1.71}, "top_over_its_two_ends_eV": {"r²SCAN": [1.47, 0.16]}, "top_over_the_lowest_form_eV": {"r²SCAN": 1.47}}], "lowest_route_along_[001]": {"hops_in_a_repeat": 4, "repeat_A": {"[001]": 1.65, "[1-30]": 5.22}, "highest_hop": 2, "migration_barrier_eV": {"r²SCAN": 1.47, "PBEsol": 1.6, "RPBE": 1.36}}, "lowest_route_along_[1-30]": {"hops_in_a_repeat": 4, "repeat_A": {"[001]": 1.65, "[1-30]": 5.22}, "highest_hop": 2, "migration_barrier_eV": {"r²SCAN": 1.47, "PBEsol": 1.6, "RPBE": 1.36}}}], "result": {"in the perfect crystal": {"carried_in_r²SCAN_by": "C as an interstitial", "activation_energy_eV": {"r²SCAN": 1.39, "PBEsol": 1.44, "RPBE": 1.35}}, "along [001]": {"carried_in_r²SCAN_by": "C as an interstitial", "activation_energy_eV": {"r²SCAN": 1.47, "PBEsol": 1.6, "RPBE": 1.36}}, "along [1-30]": {"carried_in_r²SCAN_by": "C as an interstitial", "activation_energy_eV": {"r²SCAN": 1.47, "PBEsol": 1.6, "RPBE": 1.36}}, "easiest_top_over_the_lowest_state_in_the_perfect_crystal_eV": {"r²SCAN": 0.39, "PBEsol": 0.28, "RPBE": 0.36}, "easiest_direction_less_the_perfect_crystal_eV": {"r²SCAN": 0.07, "PBEsol": 0.16, "RPBE": 0.01}, "with_the_segregation_energy_counted": {"about": "That difference plus the segregation energy is the change in the activation energy of the flux of C, while it's dilute and in equilibrium with the perfect crystal. A strongly bound one soon fills its sites, and then gains less.", "easiest_direction_less_the_perfect_crystal_eV": {"r²SCAN": -1.0, "PBEsol": -1.17, "RPBE": -0.99}, "agreement": "The methods agree on the sign. In r²SCAN, PBEsol and RPBE that flux has a lower activation energy along the boundary. They span 0.18 eV, or 15% of the largest."}, "log10_rates": {"about": "The common logarithm of (kT/h) exp(−E/kT), per second, with that activation energy as E. The prefactor is assumed, and entropies and correlation are left out, so it may be off by a few powers of ten.", "at_100_C": {"easiest direction": {"r²SCAN": -7.0, "PBEsol": -8.7, "RPBE": -5.5, "spread": 3.2}, "perfect crystal": {"r²SCAN": -5.9, "PBEsol": -6.6, "RPBE": -5.3, "spread": 1.3}}, "at_400_C": {"easiest direction": {"r²SCAN": 2.1, "PBEsol": 1.2, "RPBE": 3.0, "spread": 1.8}, "perfect crystal": {"r²SCAN": 2.7, "PBEsol": 2.4, "RPBE": 3.0, "spread": 0.6}}}}, "structures": {"of": "C as an interstitial, at the boundary, relaxed in r²SCAN", "cell_A": [[8.2586, 5.2232, 0.0], [-8.2586, 5.2232, 0.0], [0.0, 0.0, 29.6708]], "boundary_at_z_A": 14.84, "symbols": "Nb Nb Nb Nb Nb Nb Nb Nb Nb Nb Nb Nb Nb Nb Nb Nb Nb Nb Nb Nb Nb Nb Nb Nb Nb Nb Nb Nb Nb Nb Nb Nb Nb Nb Nb Nb Nb Nb Nb Nb Nb Nb Nb Nb Nb Nb Nb Nb Nb Nb Nb Nb Nb Nb Nb Nb Nb Nb Nb Nb Nb Nb Nb Nb Nb Nb Nb Nb Nb Nb Nb Nb Nb Nb Nb Nb Nb Nb Nb Nb Nb Nb Nb Nb Nb Nb Nb Nb Nb Nb Nb Nb Nb Nb Nb Nb Nb Nb Nb Nb Nb Nb Nb Nb Nb Nb Nb Nb Nb Nb Nb Nb Nb Nb Nb Nb Nb Nb Nb Nb Nb Nb Nb Nb Nb Nb Nb Nb Nb Nb Nb Nb Nb Nb Nb Nb Nb Nb Nb Nb C", "lowest_form_A": [[-3.14, 6.04, 0.52], [-1.2, 8.1, 1.77], [-2.02, 5.48, 27.9], [-2.32, 8.65, 29.15], [0.16, 6.04, 0.52], [2.11, 8.1, 1.77], [1.28, 5.48, 27.9], [0.99, 8.65, 29.15], [1.81, 0.82, 0.52], [3.76, 2.87, 1.77], [2.93, 0.26, 27.9], [2.64, 3.43, 29.15], [3.46, 6.04, 0.52], [5.41, 8.1, 1.77], [4.59, 5.48, 27.9], [4.29, 8.65, 29.15], [6.77, 6.04, 0.52], [8.72, 8.1, 1.77], [7.89, 5.48, 27.9], [7.59, 8.65, 29.15], [-2.87, 10.17, 2.69], [-2.87, 6.98, 3.77], [-1.17, 9.08, 4.81], [-4.44, 5.92, 5.86], [-2.74, 8.0, 6.92], [-1.06, 10.04, 7.94], [-1.02, 6.9, 9.01], [-2.63, 8.98, 10.09], [-2.6, 5.86, 11.09], [-0.93, 7.85, 12.2], [-2.59, 9.93, 13.06], [-2.45, 6.71, 14.33], [-2.34, 9.78, 15.54], [-3.99, 7.7, 16.48], [-2.33, 5.68, 17.57], [-2.26, 8.78, 18.55], [-3.9, 6.66, 19.64], [-0.56, 9.76, 20.7], [-2.18, 7.67, 21.73], [-3.82, 5.56, 22.76], [-3.8, 8.67, 23.82], [-2.12, 6.57, 24.87], [-2.12, 9.66, 25.9], [-3.74, 7.59, 26.98], [0.43, 10.17, 2.69], [0.43, 6.98, 3.77], [2.14, 9.08, 4.81], [-1.14, 5.93, 5.86], [0.56, 8.0, 6.93], [2.24, 10.04, 7.94], [2.28, 6.91, 9.01], [0.66, 8.97, 10.09], [0.7, 5.87, 11.09], [2.38, 7.85, 12.2], [0.72, 9.94, 13.06], [0.84, 6.88, 14.35], [0.99, 9.82, 15.54], [-0.69, 7.71, 16.5], [1.0, 5.69, 17.59], [1.03, 8.79, 18.57], [-0.6, 6.67, 19.66], [2.74, 9.76, 20.69], [1.12, 7.67, 21.73], [-0.51, 5.57, 22.77], [-0.5, 8.68, 23.82], [1.19, 6.57, 24.87], [1.18, 9.66, 25.9], [-0.44, 7.59, 26.98], [2.08, 4.95, 2.69], [2.09, 1.75, 3.77], [3.79, 3.86, 4.81], [0.51, 0.7, 5.85], [2.21, 2.77, 6.91], [3.9, 4.83, 7.95], [3.94, 1.68, 8.99], [2.33, 3.77, 10.03], [2.37, 0.63, 11.06], [4.05, 2.63, 12.15], [2.31, 4.65, 13.07], [2.43, 1.62, 14.29], [2.55, 4.53, 15.55], [0.96, 2.49, 16.58], [2.66, 0.45, 17.56], [2.7, 3.56, 18.59], [1.06, 1.44, 19.66], [4.4, 4.54, 20.69], [2.77, 2.44, 21.73], [1.14, 0.34, 22.77], [1.16, 3.45, 23.82], [2.84, 1.34, 24.87], [2.84, 4.44, 25.9], [1.22, 2.37, 26.98], [3.74, 10.17, 2.69], [3.74, 6.98, 3.77], [5.44, 9.08, 4.81], [2.16, 5.93, 5.86], [3.86, 8.0, 6.93], [5.55, 10.05, 7.95], [5.59, 6.91, 9.0], [3.96, 8.98, 10.09], [4.01, 5.87, 11.09], [5.68, 7.84, 12.19], [4.06, 9.92, 13.04], [4.13, 6.71, 14.36], [4.28, 9.78, 15.52], [2.62, 7.7, 16.5], [4.31, 5.67, 17.56], [4.33, 8.78, 18.56], [2.71, 6.66, 19.65], [6.04, 9.77, 20.7], [4.42, 7.67, 21.73], [2.79, 5.56, 22.77], [2.8, 8.68, 23.82], [4.49, 6.57, 24.87], [4.49, 9.66, 25.9], [2.87, 7.59, 26.98], [7.04, 10.17, 2.69], [7.04, 6.98, 3.77], [8.74, 9.08, 4.8], [5.46, 5.92, 5.86], [7.16, 7.99, 6.91], [8.85, 10.06, 7.94], [8.89, 6.9, 8.97], [7.25, 8.99, 10.06], [7.29, 5.86, 11.08], [8.99, 7.84, 12.07], [7.41, 9.84, 13.12], [7.53, 6.84, 14.36], [7.62, 9.79, 15.61], [5.91, 7.7, 16.52], [7.59, 5.68, 17.57], [7.62, 8.78, 18.62], [6.01, 6.66, 19.65], [9.35, 9.76, 20.71], [7.72, 7.67, 21.74], [6.09, 5.56, 22.77], [6.11, 8.67, 23.82], [7.79, 6.57, 24.87], [7.79, 9.66, 25.9], [6.17, 7.59, 26.98], [0.85, 3.26, 14.34]], "top_of_the_easiest_route_A": [[-3.14, 6.04, 0.52], [-1.2, 8.1, 1.77], [-2.02, 5.48, 27.9], [-2.32, 8.65, 29.15], [0.16, 6.04, 0.52], [2.11, 8.1, 1.77], [1.28, 5.48, 27.9], [0.99, 8.65, 29.15], [1.81, 0.82, 0.52], [3.76, 2.87, 1.77], [2.93, 0.26, 27.9], [2.64, 3.43, 29.15], [3.46, 6.04, 0.52], [5.41, 8.1, 1.77], [4.59, 5.48, 27.9], [4.29, 8.65, 29.15], [6.77, 6.04, 0.52], [8.72, 8.1, 1.77], [7.89, 5.48, 27.9], [7.59, 8.65, 29.15], [-2.89, 10.19, 2.69], [-2.9, 7.02, 3.76], [-1.23, 9.14, 4.8], [-4.53, 6.0, 5.84], [-2.87, 8.11, 6.9], [-1.21, 10.2, 7.96], [-1.21, 7.07, 8.97], [-2.86, 9.17, 10.04], [-2.87, 6.05, 10.98], [-1.22, 8.18, 12.16], [-2.98, 10.17, 13.15], [-2.49, 7.0, 14.33], [-1.59, 9.57, 15.38], [-3.64, 7.57, 16.62], [-2.02, 5.47, 17.54], [-2.01, 8.65, 18.63], [-3.69, 6.55, 19.64], [-0.38, 9.66, 20.71], [-2.05, 7.57, 21.76], [-3.7, 5.5, 22.77], [-3.71, 8.62, 23.83], [-2.06, 6.52, 24.88], [-2.08, 9.63, 25.91], [-3.72, 7.58, 26.98], [0.41, 10.19, 2.69], [0.4, 7.02, 3.76], [2.07, 9.14, 4.8], [-1.23, 6.01, 5.84], [0.42, 8.11, 6.91], [2.07, 10.18, 7.94], [2.08, 7.04, 8.98], [0.42, 9.18, 10.09], [0.45, 6.04, 11.06], [1.99, 8.11, 12.12], [0.41, 10.38, 13.27], [0.55, 7.1, 14.25], [1.73, 9.46, 15.36], [-0.33, 7.51, 16.67], [1.3, 5.41, 17.49], [1.3, 8.64, 18.65], [-0.38, 6.53, 19.65], [2.92, 9.66, 20.69], [1.26, 7.56, 21.76], [-0.4, 5.48, 22.77], [-0.41, 8.61, 23.83], [1.25, 6.52, 24.87], [1.23, 9.63, 25.91], [-0.41, 7.58, 26.98], [2.06, 4.97, 2.69], [2.05, 1.79, 3.77], [3.73, 3.92, 4.79], [0.42, 0.78, 5.85], [2.09, 2.88, 6.9], [3.75, 4.97, 7.92], [3.74, 1.83, 8.96], [2.1, 3.94, 9.99], [2.08, 0.84, 11.06], [3.78, 2.9, 12.07], [1.96, 4.88, 13.14], [2.7, 1.74, 14.31], [3.29, 4.36, 15.37], [1.19, 2.28, 16.45], [2.93, 0.26, 17.52], [2.94, 3.42, 18.57], [1.27, 1.31, 19.62], [4.56, 4.44, 20.7], [2.91, 2.35, 21.73], [1.25, 0.26, 22.77], [1.25, 3.39, 23.82], [2.9, 1.3, 24.87], [2.88, 4.4, 25.91], [1.24, 2.35, 26.98], [3.72, 10.19, 2.69], [3.7, 7.02, 3.76], [5.38, 9.14, 4.79], [2.07, 6.02, 5.85], [3.72, 8.1, 6.89], [5.39, 10.18, 7.88], [5.39, 7.04, 8.96], [3.72, 9.13, 10.0], [3.72, 6.02, 11.09], [5.31, 8.11, 12.06], [3.69, 10.14, 12.98], [3.69, 7.05, 14.2], [4.8, 9.6, 15.34], [2.95, 7.49, 16.67], [4.62, 5.45, 17.55], [4.59, 8.67, 18.65], [2.92, 6.52, 19.66], [6.23, 9.67, 20.7], [4.57, 7.57, 21.76], [2.91, 5.49, 22.77], [2.9, 8.62, 23.83], [4.56, 6.52, 24.88], [4.53, 9.63, 25.91], [2.89, 7.58, 26.99], [7.02, 10.19, 2.68], [7.01, 7.02, 3.77], [8.69, 9.14, 4.79], [5.37, 6.01, 5.85], [7.04, 8.1, 6.9], [8.7, 10.19, 7.92], [8.7, 7.07, 9.0], [7.02, 9.16, 9.96], [7.04, 6.07, 11.15], [8.67, 8.12, 12.18], [6.9, 10.24, 12.96], [6.79, 7.15, 14.27], [7.95, 9.61, 15.31], [6.18, 7.56, 16.73], [7.93, 5.44, 17.57], [7.93, 8.64, 18.59], [6.23, 6.54, 19.66], [9.52, 9.66, 20.67], [7.87, 7.57, 21.74], [6.21, 5.49, 22.78], [6.2, 8.62, 23.83], [7.86, 6.52, 24.87], [7.83, 9.63, 25.91], [6.2, 7.58, 26.98], [0.7, 2.56, 14.26]]}, "notes_on_the_results": {"doubts": ["For C as an interstitial, at the boundary: in its lowest form the two sides have sheared by 0.6 Å, which one defect couldn't do to a wide boundary, so its energy depends on the cell's coverage."]}, "run_times": ["search for forms and paths on the learned potential PET-MAD, 12 runs (128 to 141 atoms): 3 to 495 s each on 8 vCPUs (AMD EPYC, Intel Xeon).", "search for forms and paths on the learned potential PET-MAD (141 atoms): 2,385 s on 16 vCPUs (AMD EPYC).", "r²SCAN relaxations of forms, paths and saddles in the DFT code, 11 runs (128 to 141 atoms): 182 to 5,620 s each on 8 vCPUs (AMD EPYC, AMD EPYC 9755, Intel Xeon).", "r²SCAN single point, with a search for lower electronic states, in the DFT code (140 atoms): 1,908 s on 16 vCPUs (AMD EPYC 9755).", "PBEsol stresses of the perfect crystal, for its lattice, in the DFT code (1 atoms): 9 s on 16 vCPUs (AMD EPYC).", "PBEsol single point, with a search for lower electronic states, in the DFT code, 2 runs (140 to 141 atoms): 21 to 23 s each on one H100.", "RPBE stresses of the perfect crystal, for its lattice, in the DFT code (1 atoms): 7 s on 16 vCPUs (AMD EPYC).", "RPBE single point, with a search for lower electronic states, in the DFT code, 2 runs (140 to 141 atoms): 25 to 33 s each on one H100.", "r²SCAN single point, with a search for lower electronic states, in the DFT code, 4 runs (141 atoms): 51 to 59 s each on one H100.", "PBEsol single point, with a search for lower electronic states, in the DFT code, 3 runs (129 to 141 atoms): 184 to 963 s each on 16 vCPUs (AMD EPYC, AMD EPYC 9755).", "RPBE single point, with a search for lower electronic states, in the DFT code, 3 runs (129 to 141 atoms): 287 to 1,015 s each on 16 vCPUs (AMD EPYC, Intel Xeon).", "r²SCAN single point, with a search for lower electronic states, in the DFT code, 5 runs (128 to 140 atoms): 29 to 37 s each on one H200.", "PBEsol single point, with a search for lower electronic states, in the DFT code, 3 runs (128 to 140 atoms): 14 to 20 s each on one H200.", "RPBE single point, with a search for lower electronic states, in the DFT code, 3 runs (128 to 140 atoms): 17 to 22 s each on one H200."]}